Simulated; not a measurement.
{"series": "Ordered monolayers: R = butyl; bare hexagonal La₂O₃(0001); 2.99 molecules per nm²", "what_changes": "the head", "about": "These values are gathered from the members' own records, and the series may have further members that aren't given here. A pair of members is compared in the methods that have both. The methods disagree on it if two put it in opposite orders, each by more than any stated margin, and it's otherwise too close to tell if one is within that margin. Signs are counted likewise. A percentage is null where the mean size is within the margin. Agreement between methods doesn't show that they're right.", "quantities": [{"quantity": "the energy of the equation, per molecule, in eV", "methods_and_checks": ["Plane-wave PAW DFT in VASP 6.6.1, at 0 K with no vibrations. rev-vdW-DF2 relaxed the structures, and r²SCAN+rVV10, optB88-vdW and BEEF-vdW are single points on those. These calculations missed our marks against measured monolayers, as their changes of work function are off by 69 to 87%, mostly too negative, and their energies are unchecked. A second, harder search of 55 random layers found a packing over 0.1 eV lower for 3 of them, by up to 0.3 eV (16%). It moved their changes of work function, which depend strongly on the packing, by about 0.14 eV (12%) on average, and by up to 1.6 eV."], "members": [{"member": "R–COOH → RCOO* + H*", "note": "One of the face's O has moved by 1.1 Å under the layer, and the values include that change of the face.", "rev-vdW-DF2": -2.06, "r²SCAN+rVV10": -2.31, "optB88-vdW": -2.32, "BEEF-vdW": -1.8}, {"member": "R–NH₂ → RNH₂*", "rev-vdW-DF2": -0.99, "r²SCAN+rVV10": -1.06, "optB88-vdW": -1.19, "BEEF-vdW": -0.76}, {"member": "R–OH → RO* + H*", "note": "One of the face's O has moved by 2.2 Å under the layer, and the values include that change of the face.", "rev-vdW-DF2": -1.38, "r²SCAN+rVV10": -1.59, "optB88-vdW": -1.57, "BEEF-vdW": -1.02}, {"member": "R–SH → RS* + H*", "note": "One of the face's O has moved by 1.1 Å under the layer, and the values include that change of the face.", "rev-vdW-DF2": -1.37, "r²SCAN+rVV10": -1.6, "optB88-vdW": -1.52, "BEEF-vdW": -1.07}, {"member": "R–SO₃H → RSO₃* + H*", "note": "One of the face's O has moved by 1.0 Å under the layer, and the values include that change of the face.", "rev-vdW-DF2": -2.8, "r²SCAN+rVV10": -3.13, "optB88-vdW": -3.08, "BEEF-vdW": -2.49}], "agreement": {"margin": 0.1, "all methods": {"on_each_member's_sign": {"agree": 5, "disagree": 0}, "on_each_pair's_order": {"agree": 9, "disagree": 0, "too_close_to_tell": 1}}, "r²SCAN+rVV10 against rev-vdW-DF2": {"on_each_member's_sign": {"agree": 5, "disagree": 0}, "on_each_pair's_order": {"agree": 9, "disagree": 0, "too_close_to_tell": 1}, "mean_difference": -0.218, "mean_absolute_difference_as_percent_of_the_mean_size": 12.7, "mean_absolute_difference_in_changes_between_members_as_percent_of_their_mean_size": 13.0}, "optB88-vdW against rev-vdW-DF2": {"on_each_member's_sign": {"agree": 5, "disagree": 0}, "on_each_pair's_order": {"agree": 9, "disagree": 0, "too_close_to_tell": 1}, "mean_difference": -0.216, "mean_absolute_difference_as_percent_of_the_mean_size": 12.6, "mean_absolute_difference_in_changes_between_members_as_percent_of_their_mean_size": 7.7}, "BEEF-vdW against rev-vdW-DF2": {"on_each_member's_sign": {"agree": 5, "disagree": 0}, "on_each_pair's_order": {"agree": 9, "disagree": 0, "too_close_to_tell": 1}, "mean_difference": 0.292, "mean_absolute_difference_as_percent_of_the_mean_size": 17.0, "mean_absolute_difference_in_changes_between_members_as_percent_of_their_mean_size": 7.2}}}, {"quantity": "the change of work function, in eV", "methods_and_checks": ["Plane-wave PAW DFT in VASP 6.6.1, at 0 K with no vibrations. rev-vdW-DF2 relaxed the structures, and r²SCAN+rVV10, optB88-vdW and BEEF-vdW are single points on those. These calculations missed our marks against measured monolayers, as their changes of work function are off by 69 to 87%, mostly too negative, and their energies are unchecked. A second, harder search of 55 random layers found a packing over 0.1 eV lower for 3 of them, by up to 0.3 eV (16%). It moved their changes of work function, which depend strongly on the packing, by about 0.14 eV (12%) on average, and by up to 1.6 eV."], "members": [{"member": "R–COOH → RCOO* + H*", "note": "One of the face's O has moved by 1.1 Å under the layer, and the values include that change of the face.", "rev-vdW-DF2": -0.91, "r²SCAN+rVV10": -0.87, "optB88-vdW": -0.91, "BEEF-vdW": -0.82}, {"member": "R–NH₂ → RNH₂*", "rev-vdW-DF2": -1.18, "r²SCAN+rVV10": -1.15, "optB88-vdW": -1.18, "BEEF-vdW": -1.18}, {"member": "R–OH → RO* + H*", "note": "One of the face's O has moved by 2.2 Å under the layer, and the values include that change of the face.", "rev-vdW-DF2": -1.09, "r²SCAN+rVV10": -1.03, "optB88-vdW": -1.08, "BEEF-vdW": -1.01}, {"member": "R–SH → RS* + H*", "note": "One of the face's O has moved by 1.1 Å under the layer, and the values include that change of the face.", "rev-vdW-DF2": -0.42, "r²SCAN+rVV10": -0.39, "optB88-vdW": -0.41, "BEEF-vdW": -0.31}, {"member": "R–SO₃H → RSO₃* + H*", "note": "One of the face's O has moved by 1.0 Å under the layer, and the values include that change of the face.", "rev-vdW-DF2": -1.36, "r²SCAN+rVV10": -1.32, "optB88-vdW": -1.37, "BEEF-vdW": -1.26}], "agreement": {"margin": 0.3, "all methods": {"on_each_member's_sign": {"agree": 5, "disagree": 0}, "on_each_pair's_order": {"agree": 5, "disagree": 0, "too_close_to_tell": 5}}, "r²SCAN+rVV10 against rev-vdW-DF2": {"on_each_member's_sign": {"agree": 5, "disagree": 0}, "on_each_pair's_order": {"agree": 5, "disagree": 0, "too_close_to_tell": 5}, "mean_difference": 0.04, "mean_absolute_difference_as_percent_of_the_mean_size": 4.0, "mean_absolute_difference_in_changes_between_members_as_percent_of_their_mean_size": 3.3}, "optB88-vdW against rev-vdW-DF2": {"on_each_member's_sign": {"agree": 5, "disagree": 0}, "on_each_pair's_order": {"agree": 5, "disagree": 0, "too_close_to_tell": 5}, "mean_difference": 0.002, "mean_absolute_difference_as_percent_of_the_mean_size": 0.6, "mean_absolute_difference_in_changes_between_members_as_percent_of_their_mean_size": 2.3}, "BEEF-vdW against rev-vdW-DF2": {"on_each_member's_sign": {"agree": 5, "disagree": 0}, "on_each_pair's_order": {"agree": 5, "disagree": 0, "too_close_to_tell": 5}, "mean_difference": 0.076, "mean_absolute_difference_as_percent_of_the_mean_size": 7.7, "mean_absolute_difference_in_changes_between_members_as_percent_of_their_mean_size": 11.2}}}]}